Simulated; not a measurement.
{"series": "Competing phases: perovskite SrTiO₃ with 2 M for Sr and 2 Al for Ti in 8 formula units, with its cations in a quasi-random order, stress-free", "what_changes": "M", "about": "These values are gathered from the members' own records, and the series may have further members that aren't given here. A pair of members is compared in the methods that have both. The methods disagree on it if two put it in opposite orders, each by more than any stated margin, and it's otherwise too close to tell if one is within that margin. Signs are counted likewise. A percentage is null where the mean size is within the margin. Agreement between methods doesn't show that they're right.", "quantities": [{"quantity": "its energy over the compounds into which it could split, in meV per formula unit", "methods_and_checks": ["DFT in VASP at 0 K, in small ordered cells, from structures that the learned potential PET-MAD proposed. Each functional has its own relaxations, but for HSE06, which is on the r²SCAN+rVV10 structures. For such cells it has no check against measurements. A doped cell is one arrangement in one shape of cell, either of which can decide the sign of a change."], "members": [{"member": "La", "note": "As the cell repeats, its added La and Al atoms form endless rows of sites under 4 Å apart.", "r²SCAN+rVV10": 40.6, "PBEsol": 28.7, "LDA": 25.3, "HSE06": 37.2}, {"member": "Nd", "note": "As the cell repeats, its added Nd and Al atoms form endless rows of sites under 4 Å apart. ", "r²SCAN+rVV10": 67.3, "PBEsol": 54.3, "LDA": 48.7, "HSE06": 72.3}, {"member": "Y", "note": "As the cell repeats, its added Y and Al atoms form endless rows of sites under 4 Å apart.", "r²SCAN+rVV10": 164.6, "PBEsol": 147.3, "LDA": 142.1, "HSE06": 171.7}], "agreement": {"margin": 1.5, "all methods": {"on_each_member's_sign": {"agree": 3, "disagree": 0}, "on_each_pair's_order": {"agree": 3, "disagree": 0}}, "PBEsol against r²SCAN+rVV10": {"on_each_member's_sign": {"agree": 3, "disagree": 0}, "on_each_pair's_order": {"agree": 3, "disagree": 0}, "mean_difference": -14.1, "mean_absolute_difference_as_percent_of_the_mean_size": 15.5, "mean_absolute_difference_in_changes_between_members_as_percent_of_their_mean_size": 4.4}, "LDA against r²SCAN+rVV10": {"on_each_member's_sign": {"agree": 3, "disagree": 0}, "on_each_pair's_order": {"agree": 3, "disagree": 0}, "mean_difference": -18.8, "mean_absolute_difference_as_percent_of_the_mean_size": 20.7, "mean_absolute_difference_in_changes_between_members_as_percent_of_their_mean_size": 5.8}, "HSE06 against r²SCAN+rVV10": {"on_each_member's_sign": {"agree": 3, "disagree": 0}, "on_each_pair's_order": {"agree": 3, "disagree": 0}, "mean_difference": 2.9, "mean_absolute_difference_as_percent_of_the_mean_size": 5.7, "mean_absolute_difference_in_changes_between_members_as_percent_of_their_mean_size": 8.5}}}]}